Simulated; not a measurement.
{"property": "nucleation of a metal on a surface: a small cluster, flat against heaped", "metal": "Ru", "atoms": 2, "substrate": "Ru(0001)", "series": ["Ru clusters on Ru(0001), by the number of atoms", "Clusters of 2 atoms on Ru(0001), by the metal", "Clusters of 2 Ru atoms, by the substrate"], "slab": "The slab was cut from the bulk crystal, and its lowest 32 atoms are held. Its cell has 64 atoms.", "method": "Plane-wave PAW DFT, with a dipole correction, a 3×3 k-mesh and 0.15 eV of Gaussian smearing, from which the energies are extrapolated to none. r²SCAN+rVV10 (cutoff 450 eV) chose the structures. RPBE (420 eV) and PBEsol (420 eV) relaxed those again wherever they give a value, with no wider search. Each of these has its own lattice constant, with r²SCAN+rVV10's c/a. In the DFT code each final energy had a search for lower electronic states with collinear spins, which doesn't try every magnetic order. There is no spin–orbit, zero-point or thermal term, and no vibrations were calculated. The free atom is in each method's lowest state, which needn't be the real atom's.", "search": "The learned potentials PET-MAD-S v1.6.0 and PET-OMat-S v1.0.0 (with D3) relaxed 200 random, grown and altered starts, and any that split or came within 4.3 Å of its periodic image was dropped. r²SCAN+rVV10 at 450 eV on a 2×2 k-mesh shifted off Γ began to relax 2 of their low structures, and went on with 1, of which 1 had the full settings. A potential also chose some of the relaxations' steps, but every structure here ends on DFT's own forces (at most 0.06 eV/Å, or 0.08 in the other relaxed methods).", "definitions": "A cluster is heaped if an atom sits on top of others, or stands over 1.2 Å above one and clearly further from the slab, so an upright one counts. Any other is called flat, and can be tilted, puckered or even three-dimensional. Either may be a saddle. One under which a bond of the slab has parted counts apart, as reacted. Reactions, alloying and defects weren't searched for. But for their difference, the energies are of the lower of flat and heaped, and a positive binding is a gain.", "known_errors": "This method missed our own marks against measurements. In r²SCAN+rVV10, dimers' binding on metals had a median error of 47% (0.09 eV; always guessing the measured median gives 34%), too strong in 6 of 14, with the right sign in 10 of 11 changes over 0.1 eV. Lone atoms' binding, nearly all on metals, had a median error of 26% (0.53 eV; always guessing the measured median gives 15%), too strong in 21 of 26, with the right sign in 48 of 62 changes over 0.1 eV. Whether the flat cluster of six is the lower gave the observed wetting in 50 of 59 pairs, and wrongly said 'wets' in 9 and 'does not wet' in 0, while guessing that metals alone are wetted gets 50. No nitride, silica or passivated face was among these. A search of twice the effort from another seed, on 25 random pairs of this sort, ended over 0.1 eV lower for 8 of 129 structures and as much higher for 1 (by at most 1.2 eV, or 11% of that one's binding against free atoms). It found 6 forms that the first hadn't, and missed 3. With a denser mesh (and a metal one layer thicker) or a wider sheet, the binding per atom of 12 clusters of four against free atoms moved by at most 0.09 eV (2%). Heaped less flat moved by at most 0.11 eV (10% of its mean size), but for one case whose new search missed the lowest heap, by 2.0 eV.", "energies_eV": {"binding per atom, against lone adatoms": {"r²SCAN+rVV10": 0.12, "RPBE": 0.11, "PBEsol": 0.17}, "binding of the last atom, against a lone adatom": {"r²SCAN+rVV10": 0.23, "RPBE": 0.21, "PBEsol": 0.34}, "energy per atom over the bulk metal": {"r²SCAN+rVV10": 1.29, "RPBE": 1.09, "PBEsol": 1.36}, "binding per atom, against free atoms": {"r²SCAN+rVV10": 5.38, "RPBE": 4.89, "PBEsol": 6.41}}, "agreement_on_the_sign": {"binding per atom, against lone adatoms": "all 3 methods agree"}, "forms_not_found": {"heaped": "The potentials' search gave no heaped structure, so DFT tried none."}, "structures_in_r²SCAN+rVV10": {"surface_cell_ang": [[10.79, 0.0], [5.39, 9.34]], "flat": {"shape": "a line", "raised_atoms": 0, "distances_between_neighbours_ang": [2.53], "each_atom's_nearest_in_the_slab_ang": ["Ru 2.34, Ru 2.46, Ru 2.52", "Ru 2.34, Ru 2.46, Ru 2.52"], "heights_over_the_clean_slab's_highest_atom_but_H_ang": [1.85, 1.85], "largest_move_of_a_slab_atom_but_H_ang": 0.17, "bader_charge_e": -0.07, "atoms'_Hirshfeld_moments_muB": [1.0, -1.0], "moment_of_the_cell_muB": 0.0, "work_function_eV": 4.55, "binding_within_the_cluster_lifted_off_and_frozen_eV": 2.3, "binding_of_that_frozen_cluster_to_the_slab_eV": 8.46, "distance_to_its_periodic_image_ang": 8.3, "atoms_from_its_middle_ang": ["Ru -1.27 0.00 0.00", "Ru 1.27 0.00 0.00"], "nearest_slab_atoms_ang": ["Ru -1.36 1.53 -1.76", "Ru 1.36 1.53 -1.76", "Ru 0.00 -1.05 -1.83", "Ru -2.74 -0.98 -1.79", "Ru 2.74 -0.98 -1.79"]}}, "lone_adatom": {"binding_against_the_free_atom_eV": {"r²SCAN+rVV10": 5.26, "RPBE": 4.78, "PBEsol": 6.24}, "in_r²SCAN+rVV10": {"each_atom's_nearest_in_the_slab_ang": ["Ru 2.38, Ru 2.38, Ru 2.38"], "heights_over_the_clean_slab's_highest_atom_but_H_ang": [1.73], "largest_move_of_a_slab_atom_but_H_ang": 0.15, "bader_charge_e": -0.03, "atoms'_Hirshfeld_moments_muB": [1.1], "moment_of_the_cell_muB": 2.0, "work_function_eV": 4.71}}, "free_atom's_unpaired_electrons": {"r²SCAN+rVV10": 4.0, "RPBE": 4.0, "PBEsol": 4.0}, "bulk_metal_cohesive_energy_eV": {"r²SCAN+rVV10": 6.67, "RPBE": 5.98, "PBEsol": 7.77}, "clean_slab_in_r²SCAN+rVV10": {"work_function_eV": 5.15}, "run_times": ["search for a cluster's structures on the learned potential PET-MAD-S v1.6.0, 2 runs (65 to 66 atoms): 175 to 300 s each on 8 vCPUs (AMD EPYC).", "search for a cluster's structures on the learned potential PET-OMat-S v1.0.0, 2 runs (65 to 66 atoms): 114 to 166 s each on 8 vCPUs (AMD EPYC).", "r²SCAN+rVV10 points of a first look at a cluster (first steps chosen on PET-MAD-S v1.6.0, corrected to them), in the DFT code, 2 runs (65 to 66 atoms): 273 to 982 s each on 8 vCPUs (AMD EPYC).", "r²SCAN+rVV10 points of a first look at a cluster (first steps chosen on PET-OMat-S v1.0.0, corrected to them), in the DFT code, 2 runs (65 to 66 atoms): 179 to 213 s each on 8 vCPUs (AMD EPYC, Intel Xeon).", "r²SCAN+rVV10 points that relax a cluster, with the search for lower states (first steps chosen on PET-OMat-S v1.0.0, corrected to them), in the DFT code (66 atoms): 1,434 s on 16 vCPUs (AMD EPYC).", "RPBE points that relax a cluster, with the search for lower states (first steps chosen on PET-OMat-S v1.0.0, corrected to them), in the DFT code (66 atoms): 271 s on 16 vCPUs (AMD EPYC).", "PBEsol points that relax a cluster, with the search for lower states (first steps chosen on PET-OMat-S v1.0.0, corrected to them), in the DFT code (66 atoms): 211 s on 16 vCPUs (AMD EPYC).", "r²SCAN+rVV10 single points of a cluster lifted off its slab, with the search for lower states, in the DFT code (2 atoms): 78 s on 8 vCPUs (AMD EPYC).", "r²SCAN+rVV10 relaxation of a bulk metal in the DFT code (2 atoms): 12 s on 8 vCPUs (AMD EPYC).", "r²SCAN+rVV10 relaxation of a clean slab (64 atoms): 989 s on 16 vCPUs (AMD EPYC).", "test of whether clusters break a slab's bonds, on the learned potential PET-MAD-S v1.6.0 (68 atoms): 172 s on 4 vCPUs (AMD EPYC).", "test of whether clusters break a slab's bonds, on the learned potential PET-OMat-S v1.0.0 (68 atoms): 58 s on 4 vCPUs (AMD EPYC).", "r²SCAN+rVV10 points that relax a cluster, with the search for lower states (first steps chosen on PET-MAD-S v1.6.0, corrected to them), in the DFT code (65 atoms): 632 s on 16 vCPUs (AMD EPYC).", "RPBE relaxation of a bulk metal in the DFT code (2 atoms): 8 s on 8 vCPUs (AMD EPYC).", "RPBE relaxation of a clean slab, 2 runs (64 atoms): 16 to 204 s each on 16 vCPUs (AMD EPYC).", "RPBE points that relax a cluster, with the search for lower states (first steps chosen on PET-MAD-S v1.6.0, corrected to them), in the DFT code (65 atoms): 249 s on 16 vCPUs (AMD EPYC).", "PBEsol relaxation of a bulk metal in the DFT code (2 atoms): 8 s on 8 vCPUs (AMD EPYC).", "PBEsol relaxation of a clean slab, 2 runs (64 atoms): 16 to 181 s each on 16 vCPUs (AMD EPYC).", "PBEsol points that relax a cluster, with the search for lower states (first steps chosen on PET-MAD-S v1.6.0, corrected to them), in the DFT code (65 atoms): 210 s on 16 vCPUs (AMD EPYC).", "r²SCAN+rVV10 single point of a clean slab, with the search for lower states, in the DFT code (64 atoms): 909 s on 16 vCPUs (AMD EPYC).", "r²SCAN+rVV10 states of a free atom in the DFT code (1 atoms): 40 s on 8 vCPUs (AMD EPYC).", "RPBE single point of a clean slab, with the search for lower states, in the DFT code (64 atoms): 220 s on 16 vCPUs (AMD EPYC).", "RPBE states of a free atom in the DFT code (1 atoms): 16 s on 8 vCPUs (AMD EPYC).", "PBEsol single point of a clean slab, with the search for lower states, in the DFT code (64 atoms): 203 s on 16 vCPUs (AMD EPYC).", "PBEsol states of a free atom in the DFT code (1 atoms): 14 s on 8 vCPUs (AMD EPYC)."]}